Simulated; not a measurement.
{"property": "wetting of a surface by a metal: the energies of its first pseudomorphic layers", "metal": "Al", "substrate": "Au(100)", "series": ["Whole layers on Au(100), by the metal", "Whole layers of Al, by the substrate"], "slab": "The slab was cut from the bulk crystal, and its lowest 2 atoms are held. Its cell has 9 atoms.", "method": "Plane-wave PAW DFT, with a dipole correction, a 17×17 k-mesh and 0.15 eV of Gaussian smearing, from which the energies are extrapolated to none. r²SCAN+rVV10 (cutoff 450 eV) chose the structures. PBEsol (420 eV), rev-vdW-DF2 (420 eV) and RPBE (420 eV) relaxed those again wherever they give a value, with no wider search. Each of these has its own lattice constant. In the DFT code each final energy had a search for lower electronic states with collinear spins, which doesn't try every magnetic order. There is no spin–orbit, zero-point or thermal term, and no vibrations were calculated. The free atom is in each method's lowest state, which needn't be the real atom's.", "search": "Each layer has one atom in the face's smallest cell. It was relaxed from each deep hollow of the best stack so far. Each method then relaxed the best again from a shifted start with no symmetry, while the other places may be saddles. The buried layer began as the first, with its atom and the substrate's top one swapped. The face's smallest cell allows nothing with a longer period, such as a slightly denser or looser layer, a dislocation, a ripple, or an alloy or antiferromagnetic order within a layer, any of which could lie lower. The clean face is unreconstructed too, which favours wetting where the real one reconstructs.", "definitions": "A layer's energy is the best stack's with it less the best without it, for each atom, over the unstrained bulk metal. If the first is negative, a whole layer is lower than large islands on this bare surface, so the metal wets it in equilibrium. If it's positive, this pseudomorphic layer alone doesn't wet.", "known_errors": "This method missed our own mark against measurements. In r²SCAN+rVV10 the first layer's sign gave the observed growth in 29 of 35 pairs, and wrongly said 'wets' in 1 and 'does not wet' in 5, while guessing that metals alone are wetted gets 29. Most of the latter misses are cobalt's. Real growth needn't be in equilibrium, and no nitride or carbide was among those pairs. On twelve of their own faces, metals' layers, which should be zero, were within 0.04 eV of it (about 1% of their cohesive energies). The smallest cell can hold a layer that isn't stable. Growing a stack layer by layer can miss a lower one. ", "layers'_energies_over_the_bulk_metal_eV": {"layer 1": {"r²SCAN+rVV10": -0.23, "PBEsol": -0.28, "rev-vdW-DF2": -0.29, "RPBE": -0.1}, "layer 2": {"r²SCAN+rVV10": -0.18, "PBEsol": -0.16, "rev-vdW-DF2": -0.14, "RPBE": -0.12}, "layer 3": {"r²SCAN+rVV10": 0.07, "PBEsol": 0.05, "rev-vdW-DF2": 0.06, "RPBE": 0.07}}, "agreement_on_the_sign": {"layer 1": "all 4 methods agree", "layer 2": "all 4 methods agree", "layer 3": "all 4 methods agree"}, "first_layer's_change_of_the_surface_energy_J_per_m2": {"r²SCAN+rVV10": -0.43, "PBEsol": -0.55, "rev-vdW-DF2": -0.54, "RPBE": -0.19}, "first_layer's_binding_against_free_atoms_eV": {"r²SCAN+rVV10": 3.96, "PBEsol": 4.09, "rev-vdW-DF2": 3.63, "RPBE": 3.26}, "first_layer_buried_under_the_substrate's_top_layer_over_lying_on_it_eV": {"r²SCAN+rVV10": -0.73, "PBEsol": -0.78, "rev-vdW-DF2": -0.7, "RPBE": -0.84}, "free_atom's_unpaired_electrons": {"r²SCAN+rVV10": 1.0, "PBEsol": 1.0, "rev-vdW-DF2": 1.0, "RPBE": 1.0}, "bulk_metal_cohesive_energy_eV": {"r²SCAN+rVV10": 3.74, "PBEsol": 3.81, "rev-vdW-DF2": 3.35, "RPBE": 3.16}, "in_r²SCAN+rVV10": {"surface_cell_ang": [[2.9, 0.0], [0.0, 2.9]], "bulk_metal": "fcc, with a = 3.990 Å", "principal_strains_of_the_layers_percent": {"against its own fcc (100)": [2.8, 2.8]}, "clean_slab": {"work_function_eV": 5.17}, "with 1 layer": {"neighbours_beneath_from_the_first_layer_up": ["4 Au at 2.73 Å, and straight above Au at a depth of 3.95 Å"], "bader_charges_from_the_first_layer_up_e": [0.92], "Hirshfeld_moments_from_the_first_layer_up_muB": [0.0], "work_function_eV": 4.89, "atoms_ang": ["Au 0.000 0.000 2.000", "Au 1.450 1.450 4.050", "Au 0.000 0.000 6.099", "Au 1.450 1.450 8.152", "Au 0.000 0.000 10.205", "Au 1.450 1.450 12.258", "Au 0.000 0.000 14.306", "Au 1.450 1.450 16.360", "Au 0.000 0.000 18.503", "Al 1.450 1.450 20.309"]}, "with 2 layers": {"neighbours_beneath_from_the_first_layer_up": ["4 Au at 2.70 Å, and straight above Au at a depth of 3.90 Å", "4 Al at 2.86 Å, and straight above Au at a depth of 3.74 Å"], "bader_charges_from_the_first_layer_up_e": [0.98, 0.05], "Hirshfeld_moments_from_the_first_layer_up_muB": [0.0, 0.0], "work_function_eV": 4.59, "atoms_ang": ["Au 0.000 0.000 2.000", "Au 1.450 1.450 4.050", "Au 0.000 0.000 6.099", "Au 1.450 1.450 8.153", "Au 0.000 0.000 10.206", "Au 1.450 1.450 12.258", "Au 0.000 0.000 14.308", "Au 1.450 1.450 16.359", "Au 0.000 0.000 18.506", "Al 1.450 1.450 20.259", "Al 2.900 2.900 22.249"]}, "with 3 layers": {"neighbours_beneath_from_the_first_layer_up": ["4 Au at 2.71 Å, and straight above Au at a depth of 3.92 Å", "4 Al at 2.85 Å, and straight above Au at a depth of 3.74 Å", "4 Al at 2.85 Å, and straight above Al at a depth of 3.96 Å"], "bader_charges_from_the_first_layer_up_e": [0.94, 0.07, -0.01], "Hirshfeld_moments_from_the_first_layer_up_muB": [0.0, 0.0, 0.0], "work_function_eV": 4.53, "atoms_ang": ["Au 0.000 0.000 2.000", "Au 1.450 1.450 4.050", "Au 0.000 0.000 6.100", "Au 1.449 1.449 8.155", "Au -0.001 -0.001 10.208", "Au 1.448 1.448 12.261", "Au -0.002 -0.002 14.314", "Au 1.448 1.448 16.365", "Au -0.002 -0.002 18.516", "Al 1.447 1.447 20.282", "Al 2.897 2.897 22.256", "Al 4.347 4.347 24.241"]}, "with the buried layer": {"top_atoms_ang": ["Au 0.000 0.000 14.310", "Au 1.450 1.450 16.461", "Al 0.000 0.000 18.162", "Au 1.450 1.450 19.839"]}}, "run_times": ["r²SCAN+rVV10 relaxation of a bulk metal in the DFT code, 2 runs (1 atoms): 7 to 8 s each on 8 vCPUs (AMD EPYC).", "r²SCAN+rVV10 relaxation of a clean slab (9 atoms): 78 s on 16 vCPUs (AMD EPYC).", "r²SCAN+rVV10 relaxation of whole layers, with the search for lower states, in the DFT code, 4 runs (10 to 12 atoms): 93 to 176 s each on 8 vCPUs (AMD EPYC).", "r²SCAN+rVV10 relaxation of whole layers from a shifted start, with no symmetry, in the DFT code, 8 runs (10 to 12 atoms): 58 to 125 s each on 8 vCPUs (AMD EPYC).", "PBEsol relaxation of a bulk metal in the DFT code, 2 runs (1 atoms): 5 to 7 s each on 8 vCPUs (AMD EPYC).", "PBEsol relaxation of a clean slab (9 atoms): 11 s on 16 vCPUs (AMD EPYC).", "PBEsol relaxation of whole layers, with the search for lower states, in the DFT code, 4 runs (10 to 12 atoms): 46 to 76 s each on 8 vCPUs (AMD EPYC).", "PBEsol relaxation of whole layers from a shifted start, with no symmetry, in the DFT code, 4 runs (10 to 12 atoms): 51 to 68 s each on 8 vCPUs (AMD EPYC).", "rev-vdW-DF2 relaxation of a bulk metal in the DFT code, 2 runs (1 atoms): 6 to 7 s each on 8 vCPUs (AMD EPYC).", "rev-vdW-DF2 relaxation of a clean slab (9 atoms): 9 s on 16 vCPUs (AMD EPYC).", "rev-vdW-DF2 relaxation of whole layers, with the search for lower states, in the DFT code, 4 runs (10 to 12 atoms): 48 to 97 s each on 8 vCPUs (AMD EPYC).", "rev-vdW-DF2 relaxation of whole layers from a shifted start, with no symmetry, in the DFT code, 4 runs (10 to 12 atoms): 43 to 81 s each on 8 vCPUs (AMD EPYC).", "RPBE relaxation of a bulk metal in the DFT code, 2 runs (1 atoms): 6 to 7 s each on 8 vCPUs (AMD EPYC).", "RPBE relaxation of a clean slab (9 atoms): 8 s on 16 vCPUs (AMD EPYC).", "RPBE relaxation of whole layers, with the search for lower states, in the DFT code, 4 runs (10 to 12 atoms): 40 to 73 s each on 8 vCPUs (AMD EPYC).", "RPBE relaxation of whole layers from a shifted start, with no symmetry, in the DFT code, 4 runs (10 to 12 atoms): 43 to 91 s each on 8 vCPUs (AMD EPYC).", "r²SCAN+rVV10 single point of a clean slab, with the search for lower states, in the DFT code (9 atoms): 63 s on 16 vCPUs (AMD EPYC).", "r²SCAN+rVV10 states of a free atom in the DFT code (1 atoms): 222 s on 8 vCPUs (AMD EPYC).", "PBEsol single point of a clean slab, with the search for lower states, in the DFT code (9 atoms): 38 s on 16 vCPUs (AMD EPYC).", "PBEsol states of a free atom in the DFT code (1 atoms): 65 s on 8 vCPUs (AMD EPYC).", "rev-vdW-DF2 single point of a clean slab, with the search for lower states, in the DFT code (9 atoms): 39 s on 16 vCPUs (AMD EPYC).", "rev-vdW-DF2 states of a free atom in the DFT code (1 atoms): 147 s on 8 vCPUs (AMD EPYC).", "RPBE single point of a clean slab, with the search for lower states, in the DFT code (9 atoms): 40 s on 16 vCPUs (AMD EPYC).", "RPBE states of a free atom in the DFT code (1 atoms): 41 s on 8 vCPUs (AMD EPYC)."]}